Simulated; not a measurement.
{"series": "Pairs of C on a site of O with a defect on a site of Hf in polar Hf0.5Zr0.5O2 with its cations ordered, at the charge -1", "what_changes": "the partner", "about": "These values are gathered from the members' own records, and the series may have further members that aren't given here. A pair of members is compared in the methods that have both. The methods disagree on it if two put it in opposite orders, each by more than any stated margin, and it's otherwise too close to tell if one is within that margin. Signs are counted likewise. A percentage is null where the mean size is within the margin. Agreement between methods doesn't show that they're right.", "quantities": [{"quantity": "the relaxation volume with the Fermi level tied to the valence band's edge, in Å³", "methods_and_checks": ["Plane-wave PAW DFT, from supercells' stresses, with each method on its own lattice. Against measurements, and as a share of their mean size, HSE06 missed the volumes of 12 dopants in Si, Ge, GaAs and diamond by 20% on average, the pressure shifts of 16 levels in Si, Ge, GaAs and InP by 19%, and the traceless dipoles of 6 defects in Si and diamond by 26%, with every clear sign right. Most of those levels' shifts are largely the band's own. No other host was checked, and so no oxide or nitride."], "members": [{"member": "La on a site of Hf", "HSE06": 16.8, "DD-r²SCAN": 17.1, "r²SCAN": 17.2}, {"member": "Mg on a site of Hf", "HSE06": 5.9, "DD-r²SCAN": 5.7, "r²SCAN": 6.0}, {"member": "Sc on a site of Hf", "HSE06": 6.9, "DD-r²SCAN": 7.0, "r²SCAN": 7.2}, {"member": "Sr on a site of Hf", "HSE06": 16.9, "DD-r²SCAN": 16.8, "r²SCAN": 17.1}, {"member": "Ta on a site of Hf", "HSE06": 2.9, "DD-r²SCAN": 3.2, "r²SCAN": 3.3}, {"member": "W on a site of Hf", "HSE06": 3.9, "DD-r²SCAN": 4.1, "r²SCAN": 4.1}, {"member": "Y on a site of Hf", "HSE06": 10.5, "DD-r²SCAN": 10.9, "r²SCAN": 10.9}], "agreement": {"margin": 0.7, "all methods": {"on_each_member's_sign": {"agree": 7, "disagree": 0}, "on_each_pair's_order": {"agree": 20, "disagree": 0, "too_close_to_tell": 1}}, "DD-r²SCAN against HSE06": {"on_each_member's_sign": {"agree": 7, "disagree": 0}, "on_each_pair's_order": {"agree": 20, "disagree": 0, "too_close_to_tell": 1}, "mean_difference": 0.143, "mean_absolute_difference_as_percent_of_the_mean_size": 2.5, "mean_absolute_difference_in_changes_between_members_as_percent_of_their_mean_size": 3.9}, "r²SCAN against HSE06": {"on_each_member's_sign": {"agree": 7, "disagree": 0}, "on_each_pair's_order": {"agree": 20, "disagree": 0, "too_close_to_tell": 1}, "mean_difference": 0.286, "mean_absolute_difference_as_percent_of_the_mean_size": 3.1, "mean_absolute_difference_in_changes_between_members_as_percent_of_their_mean_size": 2.1}}}]}